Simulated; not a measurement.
{"property": "nucleation of a metal on a surface: a small cluster, flat against heaped", "metal": "Bi", "atoms": 3, "substrate": "W(110)", "series": ["Bi clusters on W(110), by the number of atoms", "Clusters of 3 atoms on W(110), by the metal", "Clusters of 3 Bi atoms, by the substrate"], "slab": "The slab was cut from the bulk crystal, and its lowest 48 atoms are held. Its cell has 96 atoms.", "method": "Plane-wave PAW DFT, with a dipole correction, a 3×3 k-mesh and 0.15 eV of Gaussian smearing, from which the energies are extrapolated to none. r²SCAN+rVV10 (cutoff 450 eV) chose the structures. RPBE (420 eV) and PBEsol (420 eV) relaxed those again wherever they give a value, with no wider search. Each of these has its own lattice constant. In the DFT code each final energy had a search for lower electronic states with collinear spins, which doesn't try every magnetic order. There is no spin–orbit, zero-point or thermal term, and no vibrations were calculated. The free atom is in each method's lowest state, which needn't be the real atom's.", "search": "The learned potentials PET-MAD-S v1.6.0 and PET-OMat-S v1.0.0 (with D3) relaxed 200 random, grown and altered starts, and any that split or came within 4.3 Å of its periodic image was dropped. r²SCAN+rVV10 at 450 eV on a 2×2 k-mesh shifted off Γ began to relax 9 of their low structures, and went on with 5, of which 2 had the full settings. A potential also chose some of the relaxations' steps, but every structure here ends on DFT's own forces (at most 0.06 eV/Å, or 0.08 in the other relaxed methods).", "definitions": "A cluster is heaped if an atom sits on top of others, or stands over 1.2 Å above one and clearly further from the slab, so an upright one counts. Any other is called flat, and can be tilted, puckered or even three-dimensional. Either may be a saddle. One under which a bond of the slab has parted counts apart, as reacted. Reactions, alloying and defects weren't searched for. But for their difference, the energies are of the lower of flat and heaped, and a positive binding is a gain.", "known_errors": "This method missed our own marks against measurements. In r²SCAN+rVV10, dimers' binding on metals had a median error of 47% (0.09 eV; always guessing the measured median gives 34%), too strong in 6 of 14, with the right sign in 10 of 11 changes over 0.1 eV. Lone atoms' binding, nearly all on metals, had a median error of 26% (0.53 eV; always guessing the measured median gives 15%), too strong in 21 of 26, with the right sign in 48 of 62 changes over 0.1 eV. Whether the flat cluster of six is the lower gave the observed wetting in 50 of 59 pairs, and wrongly said 'wets' in 9 and 'does not wet' in 0, while guessing that metals alone are wetted gets 50. No nitride, silica or passivated face was among these. A search of twice the effort from another seed, on 25 random pairs of this sort, ended over 0.1 eV lower for 8 of 129 structures and as much higher for 1 (by at most 1.2 eV, or 11% of that one's binding against free atoms). It found 6 forms that the first hadn't, and missed 3. With a denser mesh (and a metal one layer thicker) or a wider sheet, the binding per atom of 12 clusters of four against free atoms moved by at most 0.09 eV (2%). Heaped less flat moved by at most 0.11 eV (10% of its mean size), but for one case whose new search missed the lowest heap, by 2.0 eV.", "energies_eV": {"heaped less flat, for the whole cluster (positive if flat is lower)": {"r²SCAN+rVV10": 3.47, "RPBE": 3.01, "PBEsol": 3.26}, "binding per atom, against lone adatoms": {"r²SCAN+rVV10": -0.09, "RPBE": -0.1, "PBEsol": -0.07}, "binding of the last atom, against a lone adatom": {"r²SCAN+rVV10": -0.15, "RPBE": -0.17, "PBEsol": -0.12}, "binding per atom, against free atoms": {"r²SCAN+rVV10": 4.35, "RPBE": 3.67, "PBEsol": 4.57}}, "agreement_on_the_sign": {"heaped less flat, for the whole cluster (positive if flat is lower)": "all 3 methods agree", "binding per atom, against lone adatoms": "all 3 methods agree"}, "structures_in_r²SCAN+rVV10": {"surface_cell_ang": [[10.95, -7.74], [7.3, 10.33]], "flat": {"shape": "planar", "raised_atoms": 0, "distances_between_neighbours_ang": [3.25, 3.25], "each_atom's_nearest_in_the_slab_ang": ["W 2.79, W 2.94, W 3.07", "W 2.76, W 3.05", "W 2.79, W 2.94, W 3.07"], "heights_over_the_clean_slab's_highest_atom_but_H_ang": [2.36, 2.43, 2.36], "largest_move_of_a_slab_atom_but_H_ang": 0.14, "bader_charge_e": -0.37, "atoms'_Hirshfeld_moments_muB": [0.0, 0.0, 0.0], "moment_of_the_cell_muB": 0.0, "work_function_eV": 4.54, "binding_within_the_cluster_lifted_off_and_frozen_eV": 2.77, "binding_of_that_frozen_cluster_to_the_slab_eV": 10.27, "distance_to_its_periodic_image_ang": 8.5, "atoms_from_its_middle_ang": ["Bi -1.61 2.00 -0.02", "Bi -0.81 -1.15 0.05", "Bi 2.42 -0.85 -0.02"], "nearest_slab_atoms_ang": ["W -1.56 -2.21 -2.39", "W -0.55 3.06 -2.37", "W 3.07 0.50 -2.37", "W 1.18 -2.21 -2.31", "W -2.48 0.37 -2.31", "W 0.34 0.48 -2.26", "W -3.36 3.01 -2.33", "W 3.96 -2.17 -2.33"]}, "heaped": {"shape": "planar", "raised_atoms": 1, "distances_between_neighbours_ang": [2.89, 2.89, 3.76], "each_atom's_nearest_in_the_slab_ang": ["W 2.72, W 2.99", "W 2.72, W 2.99", "W 4.52"], "heights_over_the_clean_slab's_highest_atom_but_H_ang": [2.36, 2.36, 4.56], "largest_move_of_a_slab_atom_but_H_ang": 0.07, "bader_charge_e": -0.32, "atoms'_Hirshfeld_moments_muB": [0.0, 0.0, 0.0], "moment_of_the_cell_muB": 0.0, "work_function_eV": 4.47, "binding_within_the_cluster_lifted_off_and_frozen_eV": 3.65, "binding_of_that_frozen_cluster_to_the_slab_eV": 5.92, "distance_to_its_periodic_image_ang": 8.9, "atoms_from_its_middle_ang": ["Bi 1.11 1.52 -0.73", "Bi -1.06 -1.56 -0.73", "Bi -0.06 0.04 1.47"], "nearest_slab_atoms_ang": ["W 1.89 2.62 -3.09", "W -1.84 -2.65 -3.09", "W 0.02 -0.02 -3.06", "W 0.95 -2.62 -3.04", "W 2.78 -0.02 -3.04", "W -0.90 2.58 -3.04", "W -2.73 -0.01 -3.04"]}}, "lone_adatom": {"binding_against_the_free_atom_eV": {"r²SCAN+rVV10": 4.44, "RPBE": 3.77, "PBEsol": 4.64}, "in_r²SCAN+rVV10": {"each_atom's_nearest_in_the_slab_ang": ["W 2.81, W 2.81, W 3.14, W 3.16"], "heights_over_the_clean_slab's_highest_atom_but_H_ang": [2.28], "largest_move_of_a_slab_atom_but_H_ang": 0.09, "bader_charge_e": -0.2, "atoms'_Hirshfeld_moments_muB": [0.0], "moment_of_the_cell_muB": 0.0, "work_function_eV": 4.85}}, "free_atom's_unpaired_electrons": {"r²SCAN+rVV10": 3.0, "RPBE": 3.0, "PBEsol": 3.0}, "clean_slab_in_r²SCAN+rVV10": {"work_function_eV": 4.98}, "other_runs": "Those of the lone adatom, the clean slab and the other references are in this pair's record of two atoms, and each smaller cluster's in its own.", "run_times": ["search for a cluster's structures on the learned potential PET-MAD-S v1.6.0 (99 atoms): 236 s on 8 vCPUs (Intel Xeon).", "search for a cluster's structures on the learned potential PET-OMat-S v1.0.0 (99 atoms): 228 s on 8 vCPUs (Intel Xeon).", "r²SCAN+rVV10 points of a first look at a cluster (first steps chosen on PET-MAD-S v1.6.0, corrected to them), in the DFT code, 6 runs (99 atoms): 201 to 352 s each on 8 vCPUs (AMD EPYC, AMD EPYC 9755, Intel Xeon).", "r²SCAN+rVV10 points of a first look at a cluster (first steps chosen on PET-OMat-S v1.0.0, corrected to them), in the DFT code, 3 runs (99 atoms): 166 to 185 s each on 8 vCPUs (AMD EPYC).", "r²SCAN+rVV10 points that relax a cluster (first steps chosen on PET-MAD-S v1.6.0, corrected to them), in the DFT code (99 atoms): 1,066 s on 8 vCPUs (AMD EPYC 9755).", "r²SCAN+rVV10 points that relax a cluster, with the search for lower states (first steps chosen on PET-OMat-S v1.0.0, corrected to them), in the DFT code (99 atoms): 2,290 s on 32 vCPUs (Intel Xeon).", "r²SCAN+rVV10 points that relax a cluster, with the search for lower states (first steps chosen on PET-MAD-S v1.6.0, corrected to them), in the DFT code (99 atoms): 481 s on 32 vCPUs (AMD EPYC).", "RPBE points that relax a cluster, with the search for lower states (first steps chosen on PET-OMat-S v1.0.0, corrected to them), in the DFT code (99 atoms): 508 s on 32 vCPUs (AMD EPYC 9755).", "PBEsol points that relax a cluster, with the search for lower states (first steps chosen on PET-OMat-S v1.0.0, corrected to them), in the DFT code (99 atoms): 151 s on 32 vCPUs (AMD EPYC).", "r²SCAN+rVV10 single points of a cluster lifted off its slab, with the search for lower states, in the DFT code, 2 runs (3 atoms): 171 to 230 s each on 8 vCPUs (Intel Xeon).", "RPBE points that relax a cluster, with the search for lower states (first steps chosen on PET-MAD-S v1.6.0, corrected to them), in the DFT code (99 atoms): 440 s on 32 vCPUs (AMD EPYC 9755).", "PBEsol points that relax a cluster, with the search for lower states (first steps chosen on PET-MAD-S v1.6.0, corrected to them), in the DFT code (99 atoms): 157 s on 32 vCPUs (AMD EPYC)."]}